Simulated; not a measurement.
{"formula": "BaAg2F8", "space_group": "I-4", "property": "phonon spectrum", "method": {"name": "harmonic phonons by finite displacements in r²SCAN", "program": "The DFT code for the forces and phonopy 4.13 for the dynamical matrices, with our own scripts for the force constants, their interpolation and the sums", "known_error": "In our tests of r²SCAN on insulators without moments, the highest optical frequency at Γ, without any longitudinal shift, was typically 1.3% from the measured one (91 crystals) and the entropy at 298 K 1.2% (62), with nine in ten within about 6 and 4%, but one soft polar mode was 30% too low. Those tests had phonopy's usual interpolation, and not this one, which hasn't been tested against measurement. It's least sure for the softest sound waves, which it can make too stiff or too soft, and so for the displacements, above all in layers, chains or molecules."}, "notes": ["The force constants are from frozen waves at 4 distinct wavevectors, on a superlattice that is at least 14 Å across.", "The LO–TO splitting is from Born charges and ε∞ found by perturbation theory with r²SCAN.", "The optical frequencies at Γ are without the shift of the longitudinal modes.", "The sums over the modes are given whether or not the crystal survives to each temperature, and leave out anharmonicity and thermal expansion.", "An instability between the calculated wavevectors could be missed, as could a weak one to a uniform strain.", "The Debye temperature is that of a Debye spectrum with the same mean frequency, and can lie far from the usual one, which rests on the sound waves.", "Wavevectors q are in the reciprocal axes of the conventional cell. After ≡ comes the shortest equivalent one.", "The remaining notes are on the crystal's structure and ground state.", "In our tests on oxides and fluorides of Cu or Ag that is beyond divalent, the gap in r²SCAN was typically 45 to 65% narrower than HSE06's, which may itself be too wide."], "structure": {"cell": {"a": 9.769, "c": 7.175}, "sites": [["Ag", "8g", 0.1607, 0.2166, 0.6182], ["Ba", "2a", 0, 0, 0], ["Ba", "2c", 0, 0.5, 0.25], ["F", "8g", 0.0213, 0.827, 0.7011], ["F", "8g", 0.041, 0.7822, 0.2878], ["F", "8g", 0.105, 0.6065, 0.9562], ["F", "8g", 0.1577, 0.2482, 0.025]], "relaxed_in": "r²SCAN", "starting_structure": "a guess, made by putting other elements into another crystal's structure, and relaxing or resizing it with learned potentials"}, "values": {"has_imaginary_modes": false, "highest_frequency_cm-1": 642, "optical_frequencies_at_gamma_cm-1": [39, 39, 48, 54, 56, 61, 61, 73, 73, 80, 84, 84, 85, 88, 97, 103, 103, 105, 112, 116, 134, 134, 141, 149, 149, 150, 171, 195, 201, 201, 203, 215, 226, 229, 229, 241, 246, 246, 249, 261, 261, 261, 262, 270, 270, 274, 289, 483, 487, 487, 489, 530, 530, 531, 534, 575, 579, 579, 586, 607, 609, 609, 614], "highest_longitudinal_frequency_at_gamma_cm-1": 637, "frequencies_at_zone_boundary_cm-1": {"q = (1/2, 1/2, 0)": [19, 26, 31, 40, 45, 52, 56, 58, 62, 66, 70, 72, 75, 80, 80, 87, 91, 93, 104, 108, 114, 117, 122, 122, 134, 141, 145, 159, 161, 162, 195, 200, 204, 205, 219, 220, 234, 234, 237, 241, 248, 250, 258, 259, 260, 264, 274, 275, 276, 287, 482, 483, 485, 493, 530, 530, 535, 535, 575, 579, 586, 590, 604, 608, 620, 638], "q = (0, 0, 1) ≡ (1, 0, 0)": [24, 34, 34, 40, 48, 48, 55, 59, 65, 65, 66, 71, 75, 78, 78, 91, 93, 93, 108, 109, 116, 116, 126, 126, 134, 145, 150, 158, 160, 160, 192, 192, 192, 219, 219, 220, 232, 235, 246, 246, 246, 249, 258, 259, 259, 260, 271, 271, 283, 288, 482, 486, 488, 488, 530, 530, 530, 536, 580, 580, 580, 587, 603, 603, 624, 642], "q = (1/2, 0, 1/2)": [27, 31, 39, 42, 46, 49, 52, 55, 62, 65, 71, 71, 75, 76, 81, 83, 91, 98, 104, 106, 112, 117, 119, 129, 133, 138, 145, 153, 156, 167, 196, 200, 202, 206, 227, 228, 231, 235, 240, 243, 247, 252, 258, 259, 260, 264, 272, 275, 280, 288, 481, 483, 490, 491, 529, 531, 532, 535, 578, 580, 581, 589, 606, 608, 613, 630]}, "dispersion_cm-1": {"(ζ, 0, 0)": {"ζ = 0": [0, 0, 0, 39, 40, 48, 54, 56, 61, 66, 73, 75, 79, 84, 85, 88, 88, 97, 103, 105, 106, 112, 115, 134, 139, 141, 149, 150, 157, 171, 195, 201, 203, 203, 215, 226, 229, 229, 241, 246, 249, 250, 261, 261, 262, 262, 270, 272, 274, 289, 483, 487, 488, 489, 530, 530, 531, 534, 575, 579, 586, 597, 607, 609, 614, 637], "ζ = 1/2*": [20, 23, 38, 42, 44, 47, 54, 58, 58, 66, 69, 74, 75, 80, 82, 87, 92, 95, 104, 106, 110, 117, 120, 130, 137, 139, 150, 154, 158, 166, 193, 198, 199, 210, 217, 222, 231, 235, 237, 244, 248, 252, 258, 259, 260, 263, 271, 274, 278, 288, 481, 484, 489, 492, 529, 531, 532, 536, 576, 579, 582, 593, 604, 607, 620, 639], "ζ = 1": [24, 34, 34, 40, 48, 48, 55, 59, 65, 65, 66, 71, 75, 78, 78, 91, 93, 93, 108, 109, 116, 116, 126, 126, 134, 145, 150, 158, 160, 160, 192, 192, 192, 219, 219, 220, 232, 235, 246, 246, 246, 249, 258, 259, 259, 260, 271, 271, 283, 288, 482, 486, 488, 488, 530, 530, 530, 536, 580, 580, 580, 587, 603, 603, 624, 642]}, "(ζ, ζ, 0)": {"ζ = 0": [0, 0, 0, 39, 40, 48, 54, 56, 61, 66, 73, 75, 79, 84, 85, 88, 88, 97, 103, 105, 106, 112, 115, 134, 139, 141, 149, 150, 157, 171, 195, 201, 203, 203, 215, 226, 229, 229, 241, 246, 249, 250, 261, 261, 262, 262, 270, 272, 274, 289, 483, 487, 488, 489, 530, 530, 531, 534, 575, 579, 586, 597, 607, 609, 614, 637], "ζ = 1/4*": [12, 17, 33, 38, 42, 48, 52, 58, 62, 64, 71, 75, 78, 82, 83, 84, 93, 95, 101, 104, 110, 116, 118, 134, 135, 140, 147, 154, 159, 169, 195, 201, 203, 204, 216, 223, 231, 233, 239, 243, 248, 252, 258, 259, 261, 264, 272, 273, 275, 288, 482, 484, 487, 492, 530, 530, 533, 535, 575, 580, 583, 594, 606, 609, 617, 638], "ζ = 1/2": [19, 26, 31, 40, 45, 52, 56, 58, 62, 66, 70, 72, 75, 80, 80, 87, 91, 93, 104, 108, 114, 117, 122, 122, 134, 141, 145, 159, 161, 162, 195, 200, 204, 205, 219, 220, 234, 234, 237, 241, 248, 250, 258, 259, 260, 264, 274, 275, 276, 287, 482, 483, 485, 493, 530, 530, 535, 535, 575, 579, 586, 590, 604, 608, 620, 638]}, "(0, 0, ζ)": {"ζ = 0": [0, 0, 0, 39, 39, 49, 54, 56, 61, 61, 73, 73, 79, 84, 84, 85, 91, 97, 103, 103, 105, 115, 120, 134, 134, 144, 149, 149, 150, 171, 195, 201, 201, 207, 226, 229, 229, 230, 246, 246, 249, 260, 261, 261, 262, 270, 270, 270, 280, 289, 483, 487, 487, 489, 530, 530, 531, 534, 575, 579, 579, 588, 609, 609, 614, 621], "ζ = 1/2*": [29, 29, 46, 46, 50, 50, 51, 56, 56, 56, 65, 73, 73, 73, 87, 91, 91, 92, 104, 108, 108, 113, 129, 129, 131, 140, 150, 153, 153, 162, 197, 197, 198, 210, 227, 227, 232, 237, 242, 242, 246, 256, 259, 259, 259, 262, 272, 272, 283, 289, 482, 488, 488, 489, 529, 530, 530, 535, 578, 580, 580, 590, 606, 606, 612, 631], "ζ = 1": [24, 34, 34, 40, 48, 48, 55, 59, 65, 65, 66, 71, 75, 78, 78, 91, 93, 93, 108, 109, 116, 116, 126, 126, 134, 145, 150, 158, 160, 160, 192, 192, 192, 219, 219, 220, 232, 235, 246, 246, 246, 249, 258, 259, 259, 260, 271, 271, 283, 288, 482, 486, 488, 488, 530, 530, 530, 536, 580, 580, 580, 587, 603, 603, 624, 642]}}, "density_of_states": {"bin_width_cm-1": 40, "percent_of_modes": [5, 16, 13, 10, 5, 10, 15, 2, 0, 0, 0, 0, 6, 6, 6, 6, 0]}, "mean_frequency_cm-1": 249, "mean_frequency_by_element_cm-1": {"Ag": 195, "Ba": 92, "F": 282}, "debye_temperature_of_the_mean_frequency_K": 477, "widest_gap_cm-1": 192, "branch_groups": [{"branches": 30, "range_cm-1": [0, 171], "kinetic_energy_percent": {"F": 55, "Ag": 26, "Ba": 19}}, {"branches": 20, "range_cm-1": [192, 289], "kinetic_energy_percent": {"F": 89}}, {"branches": 4, "range_cm-1": [481, 493], "kinetic_energy_percent": {"F": 100}}, {"branches": 4, "range_cm-1": [529, 536], "kinetic_energy_percent": {"F": 98}}, {"branches": 8, "range_cm-1": [575, 642], "kinetic_energy_percent": {"F": 74, "Ag": 26}}], "zero_point_energy_meV_per_atom": 46.2, "vibrational_free_energy_meV_per_atom": {"50 K": 45, "100 K": 41, "200 K": 23, "298 K": -5, "600 K": -129, "1000 K": -350}, "vibrational_entropy_J_per_K_mol_atoms": {"50 K": 4.9, "100 K": 11.8, "200 K": 22.8, "298 K": 30.8, "600 K": 46.8, "1000 K": 59.1}, "isochoric_heat_capacity_J_per_K_mol_atoms": {"50 K": 7.2, "100 K": 12.9, "200 K": 18.7, "298 K": 21.3, "600 K": 23.9, "1000 K": 24.5}, "isochoric_specific_heat_at_298_K_J_per_g_K": 0.464, "mean_on_site_force_constant_N_per_m": {"Ag": 501, "Ba": 89, "F": 126}, "rms_displacement_along_one_axis_at_298_K_Å": {"Ag": 0.145, "Ba": 0.138, "F": 0.188}, "rms_displacement_along_one_axis_at_0_K_Å": {"Ag": 0.045, "Ba": 0.043, "F": 0.076}, "rms_displacement_by_axis_at_298_K_Å": {"Ag": {"c": 0.142, "perpendicular to c": 0.146}, "Ba": {"c": 0.144, "perpendicular to c": 0.134}, "F": {"c": 0.201, "perpendicular to c": 0.182}}}, "ground_state": {"method": "r²SCAN", "program": "dft", "energy_above_hull_meV_per_atom": 0, "magnetic_order": "none"}, "notes_on_the_results": {"notes": ["For the interpolation, each force constant, apart from the dipoles' part, which is summed by Ewald's method, is shared among its pair's periodic images, with weights that fall as the seventh power of their distance, and the shares are then adjusted to meet Born and Huang's conditions of rotational invariance and zero stress. That leaves the modes at the superlattice's own wavevectors as they were calculated.", "The zone's boundary is listed only where a wave doubles the cell. The softest mode there has 37% of its kinetic energy on F, 35% on Ag and 28% on Ba. F moves furthest.", "The dispersion's lines are in the reciprocal axes of the conventional cell, and run from Γ up to the wave that doubles the primitive cell. A point with * is interpolated, which is least sure for the lowest branches, and can make a real mode imaginary, or an imaginary one real. At ζ = 0 the longitudinal modes have their shift for that direction."]}, "run_times": {"this_property": ["r²SCAN single point, 152 runs: from 15 s (22 atoms, 128 k-points) to 3.1 min (44 atoms, 64 k-points) on 16 vCPUs, summing to 2.1 h.", "r²SCAN DFPT permittivity and Born charges with their ground state (22 atoms, 45 k-points, further k-points of its own for the field's response): 27 s on 16 vCPUs (Intel Xeon).", "phonopy, phonon spectrum and thermal properties from given force constants (22 atoms): 35 s on 4 vCPUs (Intel Xeon).", "phonopy, phonon spectrum and thermal properties from given force constants (22 atoms): 89 s on 1 vCPU (Intel Xeon).", "phonopy, phonon density of states from given force constants (22 atoms): 33 s on 1 vCPU (Intel Xeon).", "phonopy, phonon dispersion from given force constants (22 atoms): 1 s on 1 vCPU (Intel Xeon).", "Together these used 34 vCPU-hours."]}}